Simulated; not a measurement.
{"series": "Adsorption of compounds of Ti on hydroxylated bixbyite Y₂O₃(111), with 3.1 bridging OH per nm²", "what_changes": "the ligands", "about": "These values are gathered from the members' own records, and the series may have further members that aren't given here. A pair of members is compared in the methods that have both. The methods disagree on it if two put it in opposite orders, each by more than any stated margin, and it's otherwise too close to tell if one is within that margin. Signs are counted likewise. A percentage is null where the mean size is within the margin. Agreement between methods doesn't show that they're right.", "quantities": [{"quantity": "adsorption energy, in eV", "methods_and_checks": ["Plane-wave PAW DFT, with one adsorbate in a periodic slab's cell. A learned potential proposed the poses, r²SCAN+rVV10 relaxed the best, and the other functionals took its lowest structure, which they relaxed again on metals and left as it was elsewhere, so another form may be lower in them. Each value is for the lowest structure found in which the adsorbate stays whole, counted from the clean slab and the free adsorbate, and is negative for binding. A member that reacted in every start, or in effect in its lowest structure, is missing. Reactions weren't searched for and no barrier was calculated, so a member with no remark on a lower product may be only metastable too. Members can also differ in their cell, as each one's coverage shows, and unlike surfaces in their slab's thickness and in how fully they're ended."], "members": [{"member": "TiCl4", "note": "0.5 per nm²; Ti bonded to the surface's O at 1.74 Å, hydrogen-bonded; the search also met a lower product of a reaction, at -5.02 eV in r²SCAN+rVV10; its class is unchecked against measurements", "r²SCAN+rVV10": -3.33, "rev-vdW-DF2": -2.87, "RPBE-D3": -2.83, "HSE06-D3": -3.69, "ωB97M-V": -3.45}, {"member": "Ti(NMe2)4", "note": "0.5 per nm²; Ti bonded to the surface's O at 1.82 Å, with 1 O–H bond of the slab opened; its class is unchecked against measurements", "r²SCAN+rVV10": -2.27, "rev-vdW-DF2": -1.75, "RPBE-D3": -1.85, "HSE06-D3": -2.5, "ωB97M-V": -2.36}, {"member": "Ti(OiPr)4", "note": "0.5 per nm²; Ti bonded to the surface's O at 1.90 Å; its class is unchecked against measurements", "r²SCAN+rVV10": -3.25, "rev-vdW-DF2": -2.66, "RPBE-D3": -2.5, "HSE06-D3": -3.43, "ωB97M-V": -3.35}], "agreement": {"margin": 0.05, "all methods": {"on_each_member's_sign": {"agree": 3, "disagree": 0}, "on_each_pair's_order": {"agree": 3, "disagree": 0}}, "rev-vdW-DF2 against r²SCAN+rVV10": {"on_each_member's_sign": {"agree": 3, "disagree": 0}, "on_each_pair's_order": {"agree": 3, "disagree": 0}, "mean_difference": 0.523, "mean_absolute_difference_as_percent_of_the_mean_size": 17.7, "mean_absolute_difference_in_changes_between_members_as_percent_of_their_mean_size": 12.3}, "RPBE-D3 against r²SCAN+rVV10": {"on_each_member's_sign": {"agree": 3, "disagree": 0}, "on_each_pair's_order": {"agree": 3, "disagree": 0}, "mean_difference": 0.557, "mean_absolute_difference_as_percent_of_the_mean_size": 18.9, "mean_absolute_difference_in_changes_between_members_as_percent_of_their_mean_size": 31.1}, "HSE06-D3 against r²SCAN+rVV10": {"on_each_member's_sign": {"agree": 3, "disagree": 0}, "on_each_pair's_order": {"agree": 3, "disagree": 0}, "mean_difference": -0.257, "mean_absolute_difference_as_percent_of_the_mean_size": 8.7, "mean_absolute_difference_in_changes_between_members_as_percent_of_their_mean_size": 17.0}, "ωB97M-V against r²SCAN+rVV10": {"on_each_member's_sign": {"agree": 3, "disagree": 0}, "on_each_pair's_order": {"agree": 3, "disagree": 0}, "mean_difference": -0.103, "mean_absolute_difference_as_percent_of_the_mean_size": 3.5, "mean_absolute_difference_in_changes_between_members_as_percent_of_their_mean_size": 2.8}}}]}